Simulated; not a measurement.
{"title": "La dissolved in Ta₄N₅", "series": ["Guests in Ta₄N₅, between the sites", "Guests in Ta₄N₅, on the Ta site", "La in conducting nitrides, between the sites", "La in conducting nitrides, on a metal's site"], "method": "Plane-wave PAW DFT in our DFT code, in a neutral periodic cell of the ideal crystal, of fixed size, at 0 K, with no zero-point energy or spin–orbit coupling. The learned potentials PET-MAD-S 1.6 and PET-OMat-S 1.0 proposed starting structures, and give none of the values. r²SCAN relaxed them with quicker settings: a 2×2×2 k-mesh, a smearing of 0.2 eV, coarser grids, larger cores for a host's late metals, and plane waves that fade out around 390 eV. r²SCAN's energies are single points at those structures, on a 5×5×5 mesh (interpolated from a coarser one) with that cutoff at 510 eV and a search for lower electronic and magnetic states, and are extrapolated from a smearing of 0.1 eV to none. PBEsol, RPBE and optB86b-vdW gave single points on the coarse mesh, with spin only where r²SCAN has moments and with those structures stretched to each one's own lattice, and take r²SCAN's correction for the mesh. Tantalum has 13 valence electrons.", "definitions": "A solution energy is that of putting one guest atom in the crystal, and is positive where that costs energy. The guest comes from double hexagonal close-packed La. A removed host atom goes to a reservoir at either of two limits. Each is where the host meets that pure element (body-centred cubic Ta; N₂ gas) or, if that comes first, where the other element's vacancies cost nothing. Each method has its own limits, which are named as in r²SCAN. These are outer bounds, which ignore antisites, the host's other compounds and any that the guest would form. A relaxation volume is by how much the defect would swell the crystal at a fixed shape (which the bulk modulus also assumes), from the cell's pressure. The strain energy is roughly what that swelling would take off the solution energy, and hasn't been taken off. A route's highest saddle includes the making of any vacancy, and so is its activation energy in equilibrium, along its easiest direction. Routes and sites that aren't listed aren't compared, and may be lower.", "known_errors": "These solution energies haven't been checked against measurements. Interstitials' barriers in compounds haven't been checked against measurements. In tests, a final mesh 1.6 times as dense moved 9 solution energies by 0.03 eV on average (0.9% of their size, and 0.06 eV at most). Cells of twice the size moved 15 solution energies by 0.05 eV on average (1.4% of their size, and 0.19 eV at most). VASP in our DFT code's place moved 9 solution energies by 0.01 eV on average (0.3% of their size, and 0.03 eV at most).", "doubts": ["Some of these results are doubtful; see the notes after them."], "host": {"name": "Ta₄N₅", "structure": "rock salt with ordered vacancies on a fifth of the metal sites", "space_group": "I4/m (87)", "r²SCAN lattice constants, Å": [6.864, 6.864, 4.267], "r²SCAN bulk modulus, GPa": 311, "supercell": "135 sites, at least 12.6 Å from their images", "formation energy, eV per atom": {"r²SCAN": -1.26, "PBEsol": -1.26, "RPBE": -0.89, "optB86b-vdW": -1.26}, "r²SCAN mean Bader charges, e": {"Ta": 2.19, "N": -1.75}, "r²SCAN chemical potentials, in eV from the pure elements'": {"Ta-rich": {"Ta": 0.0, "N": -2.27}, "N-rich (where Ta vacancies cost nothing)": {"Ta": -1.96, "N": -0.7}}}, "sites": {"on the Ta site": {"solution energy, eV": {"against pure Ta": {"r²SCAN": 2.47, "PBEsol": 2.78, "RPBE": 2.25, "optB86b-vdW": 2.52}, "Ta-rich": {"r²SCAN": 2.47, "PBEsol": 2.78, "RPBE": 2.25, "optB86b-vdW": 2.52}, "N-rich (where Ta vacancies cost nothing)": {"r²SCAN": 0.51, "PBEsol": -0.05, "RPBE": 0.49, "optB86b-vdW": -0.03}}, "agreement": "r²SCAN, PBEsol, RPBE and optB86b-vdW put its value against pure Ta from 2.25 to 2.78 eV, a spread of 21% of r²SCAN's value.", "in r²SCAN": {"guest's nearest atoms' distances, Å": {"N": [2.32, 2.32, 2.33, 2.33, 2.35, 2.44]}, "guest's Bader charge, e": 1.6, "guest's Bader volume, Å³": 15.4, "guest's moment, μB": 0.0, "relaxation volume, Å³": 15.3, "those distances in the perfect crystal, Å": {"N": [2.07, 2.14, 2.14, 2.17, 2.2, 2.21]}, "guest's distance from the site, Å": 0.1, "largest move of a host atom, Å": 0.25, "strain energy of the fixed cell, eV": 0.15, "atoms around the guest (x y z from it, Å)": "N 0.80 2.18 0.00; N 0.10 -0.19 -2.31; N 0.10 -0.19 2.32; N -2.16 0.87 0.00; N -0.54 -2.29 0.00; N 2.30 -0.82 0.00; Ta 2.70 1.39 0.00; Ta -2.02 0.54 2.22; Ta -2.02 0.54 -2.22; Ta -1.15 2.83 0.00; Ta -0.70 -2.19 -2.23; Ta -0.70 -2.18 2.23; Ta 2.32 -0.72 2.09; Ta 2.32 -0.72 -2.09; Ta 1.54 -2.92 0.00"}}, "added, as an interstitial": {"solution energy, eV": {"r²SCAN": 2.59, "PBEsol": 2.52, "RPBE": 2.63, "optB86b-vdW": 2.38}, "agreement": "r²SCAN, PBEsol, RPBE and optB86b-vdW put it from 2.38 to 2.63 eV, a spread of 10% of r²SCAN's value.", "in r²SCAN": {"form": "The guest is on a site of Ta, 0.11 Å from its centre. An atom of Ta (4.4 Å from the guest) lies off the sites, 2.05 Å from an atom of N.", "guest's nearest atoms' distances, Å": {"N": [2.33, 2.33, 2.34, 2.35, 2.35, 2.39]}, "guest's Bader charge, e": 1.64, "guest's Bader volume, Å³": 15.5, "guest's moment, μB": 0.0, "relaxation volume, Å³": 23.4, "atoms around the guest (x y z from it, Å)": "N 0.06 -0.18 2.32; N 0.07 -0.16 -2.33; N 0.72 2.22 -0.02; N -2.17 0.88 -0.03; N -0.62 -2.27 0.00; N 2.26 -0.79 -0.03; Ta 2.62 1.54 -0.03; Ta -2.08 0.56 2.18; Ta -2.02 0.57 -2.24; Ta -1.22 2.87 -0.03; Ta -0.75 -2.17 -2.24; Ta -0.73 -2.18 2.24; Ta 2.27 -0.65 2.18; Ta 2.25 -0.64 -2.24; Ta 1.39 -3.02 -0.05", "strain energy of the fixed cell, eV": 0.35}}}, "compared": {"Ta-rich": {"lowest of these sites": {"r²SCAN": "Ta site", "PBEsol": "interstitial", "RPBE": "Ta site", "optB86b-vdW": "interstitial"}, "each route's highest saddle over the guest on its lowest site, eV": {"as an interstitial": {"r²SCAN": 5.25, "PBEsol": 5.37, "RPBE": 5.36, "optB86b-vdW": 5.19}}}, "N-rich (where Ta vacancies cost nothing)": {"lowest of these sites": {"r²SCAN": "Ta site", "PBEsol": "Ta site", "RPBE": "Ta site", "optB86b-vdW": "Ta site"}, "each route's highest saddle over the guest on its lowest site, eV": {"as an interstitial": {"r²SCAN": 7.21, "PBEsol": 7.94, "RPBE": 7.12, "optB86b-vdW": 7.6}}}}, "notes_on_the_results": {"doubts": ["The route as an interstitial has doubts, which its own record lists."]}, "run_times": ["r²SCAN relaxation of the perfect supercell, in our DFT code (135 atoms): 188 s on 16 vCPUs (AMD EPYC).", "r²SCAN single points at the full cutoff, on the fine mesh with a search for lower electronic states, and on the coarse mesh, in our DFT code (135 atoms): 647 s on 16 vCPUs (AMD EPYC).", "single points in PBEsol, RPBE, optB86b-vdW, in our DFT code (135 atoms): 196 s on 8 vCPUs (AMD EPYC).", "relaxations of a reference crystal or molecule in each functional, in our DFT code, 8 runs (1 to 9 atoms): 5 to 170 s each on 8 vCPUs (AMD EPYC).", "a search for single sites' forms with the learned potential PET-MAD-S 1.6, which only proposes structures (135 atoms): 103 s on 4 vCPUs (AMD EPYC).", "r²SCAN relaxations of one site, in our DFT code (135 atoms): 131 s on 8 vCPUs (AMD EPYC 9755).", "r²SCAN single points at the full cutoff, on the fine mesh with a search for lower electronic states, and on the coarse mesh, in our DFT code, 7 runs (135 to 136 atoms): 46 to 69 s each on one H100.", "single points in PBEsol, RPBE, optB86b-vdW, in our DFT code, 2 runs (135 to 136 atoms): 23 to 54 s each on one H100.", "a search for forms and paths with the learned potential PET-MAD-S 1.6, which only proposes structures, 2 runs (136 atoms): 4,301 to 4,749 s each on 8 vCPUs (AMD EPYC).", "a stretch of the search for the lowest path, which is many r²SCAN relaxations and elastic bands, in our DFT code, 3 runs (136 atoms): 354 to 583 s each on one H100.", "a search for forms and paths with the learned potential PET-OMat-S 1.0, which only proposes structures (136 atoms): 2,587 s on 8 vCPUs (Intel Xeon)."]}